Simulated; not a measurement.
{"reaction": "MoF5 + SiH2Cl2 → Mo(SiHCl2)F4 + HF", "what": "Silylation in the gas: the SiHCl2 of SiH2Cl2 takes the place of F on Mo, and that leaves with its H.", "about": "One reaction of two uncharged molecules in the gas. The first is a precursor for atomic layer or chemical vapour deposition, a fragment of one or the product of its earlier exchanges, and the other a co-reactant, etchant, by-product or radical that it may meet. Such reactions run where doses overlap, and are only analogues of those on a surface. The reaction was listed by rule, so the same pair may react faster in another way, and its molecules may never have been made. Each is taken as a monomer, though some, such as BH3 and many of Al's, dimerise. Formulas show which atoms are joined, and no multiple bonds.", "method": {"program": "PySCF 2.15.1, in Gaussian basis sets with density fitting. Elements beyond Kr have scalar-relativistic core potentials, and lighter ones no relativity.", "search": "The learned potential OrbMol-v2 searched each molecule's shapes, conformers and spins. It sought the path from random guesses with the bonds half made, and by drawing the free molecules together, and followed each saddle down on both sides. Isomers of one complex are taken to interconvert freely.", "structures": "The lowest few forms of each molecule and the lowest path's saddles were relaxed in ωB97X-D3(BJ), in def2-TZVP with def2-SVP on C and H. So were that path's intermediates, and the reactants' complex and the deepest one where the potential binds them by over 34 kJ/mol, in one whole spin. That functional also gave the harmonic vibrations (by finite differences), the dipoles, the Mayer bond orders and the Hirshfeld charges, whose free atoms are spherical, spin-restricted Hartree–Fock ones.", "energies": "Single points on those structures in def2-TZVPD, with no counterpoise correction. ωB97M-V is the main method, and each molecule has the spin that is lowest in it. Open shells are unrestricted, and so is a singlet saddle, pair's complex or molecule with a partly filled d shell, where ωB97X-D3(BJ) finds that lower. Those states were tested for stability only in that functional, from which the others start. The d⁰ molecules of Cr, Ru and Os were tested too, unless a doubt says otherwise, but are taken as open shells only where all four functionals prefer that by 8 kJ/mol or more, since exact exchange favours it. Other singlet molecules are restricted and untested. r²SCAN has no exact exchange, and usually puts barriers too low. Spin–orbit coupling is left out, but for the levels of free O, OH and halogen atoms, which are from separate first-order PBE0 runs in our DFT code.", "CCSD(T)": "On restricted Hartree–Fock orbitals with a frozen core, in def2-TZVPP, plus MP2's change on going to def2-QZVPP. It isn't extrapolated to a complete basis. Transition metals' outer s and p shells, and the d shells of Ga to Br and In to I, are correlated in these valence bases with no counterpoise correction, which overbinds their saddles and complexes (by up to 26 kJ/mol, or 39%, in a few tests in MP2).", "thermal_terms": "Ideal gases at 1 bar, of rigid rotors with unscaled harmonic vibrations, each in one conformer. The entropy of modes under about 100 cm⁻¹ is damped by Grimme's formula. All the methods share these terms.", "rates": "Transition-state theory from the free reactants over each saddle, with Eckart's tunnelling. That is in series with their meeting, as hard spheres 5 Å across, and with the products' parting, by detailed balance with such a meeting (or for a single product, with its falling apart at kT/h). They're forward rates, in the limit of high pressure, with any complex in a steady state. An error of 10 kJ/mol changes one eightfold at 300 °C. The shared entropies' error can be tenfold too, and isn't in the spread."}, "known_errors": ["Against measurements on small molecules, ωB97M-V missed three of our five marks. Its reaction enthalpies are off by 7 kJ/mol on average (8%) in 27 cases with no transition metal, which passed, and by 20 (24%) in 14 with one, which missed. Its 16 rates of abstraction are off threefold on average, which passed. Its 12 other rates are off twentyfold, and their changes between like cases by 106%, which missed. The worst are its only two of transition metals: Ti(NMe2)4 with NH3 is ten million times too slow, for no known reason, and Fe(CO)4 with H2, which changes spin, 20,000 times too fast. Its 20 activation energies are off by 7 kJ/mol (42%), which missed. In that order CCSD(T), which lacks that Ti case, is off by 6%, 16%, elevenfold, eightfold and 21%. Four more cases have no calculated rate. Nearly all the rates are of silanes and germanes, and none is of Mo, W, Ru, Rh or Ir, nor of an exchange between centres, a silylation, an addition to an oxo or a transfer of O.", "In 47 random cases with a rate, most of them small, a separate search from other random starts gave one over ten times higher in 1 (2%), by 300,000 times, and over ten times lower in 2.", "DFT refines only the potential's lowest saddle for a stage, unless that fails. "], "molecules": {"MoF5": {"spin": "doublet", "reacting_bonds": ["Mo–F 1.81 Å, order 0.96"], "charges_e": ["Mo +1.08"], "dipole_D": 0.73, "symmetry_number": 2}, "SiH2Cl2": {"spin": "singlet", "reacting_bonds": ["H–Si 1.47 Å, order 0.94"], "dipole_D": 1.23, "symmetry_number": 2}, "Mo(SiHCl2)F4": {"spin": "doublet", "reacting_bonds": ["Mo–Si 2.50 Å, order 0.95"], "charges_e": ["Mo +0.83"], "dipole_D": 1.26, "symmetry_number": 1}, "HF": {"spin": "singlet", "reacting_bonds": ["H–F 0.93 Å, order 0.97"], "dipole_D": 1.9, "symmetry_number": 1}}, "reaction_enthalpy_at_298_K_kJ_mol": {"ωB97M-V": 71.3, "PW6B95-D3(BJ)": 66.7, "PBE0-D3(BJ)": 63.3, "r²SCAN-D4": 84.4, "CCSD(T)": 64.7, "range": "21.1 kJ/mol, 30% of their mean size", "signs": "agree"}, "of_which_zero_point_kJ_mol": -1.1, "reaction_entropy_at_298_K_J_mol_K": -15.4, "ωB97M-V_reaction_free_energy_at_1_bar_kJ_mol": {"100 °C": 77.7, "200 °C": 79.8, "300 °C": 81.9, "400 °C": 84.0}, "paths": [{"whole_spin": "doublet", "tries": 192, "path": "The lowest found. A lower one may exist.", "stages": [{"saddle_between": "the reactants' complex and the products' complex, by descents in DFT", "imaginary_mode_cm-1": "979i", "enthalpy_over_the_free_reactants_at_298_K_kJ_mol": {"ωB97M-V": 149.7, "PW6B95-D3(BJ)": 136.1, "PBE0-D3(BJ)": 132.5, "r²SCAN-D4": 126.9, "CCSD(T)": 146.1, "range": "22.8 kJ/mol, 16% of their mean size", "signs": "agree"}, "of_which_zero_point_kJ_mol": -2.6, "entropy_at_298_K_J_mol_K": -173.1, "parting": ["Mo–F 2.14 Å, order 0.46", "H–Si 1.76 Å, order 0.34"], "forming": ["Mo–Si 2.76 Å, order 0.58", "H–F 1.21 Å, order 0.37"], "other_bonds_between_the_two": ["Mo–H 1.93 Å, order 0.20", "Mo–Cl 2.99 Å, order 0.25"], "charge_on_the_first_reactants_atoms_e": -0.19, "spin_on_them": 1.03, "structure_Å": "Mo 0.00 0.00 0.00; F -1.83 0.36 -0.08; F 0.64 0.78 1.47; F 1.41 -0.88 -0.82; F 0.30 1.48 -1.07; F -0.18 -1.50 1.52; Cl -0.28 -3.91 -1.52; Si -1.24 -2.16 -1.18; H -2.68 -2.39 -0.96; H -0.59 -1.79 0.41; Cl -0.95 -0.85 -2.71"}], "lowest_complexes_found": [{"what": "the reactants' complex", "enthalpy_over_the_free_reactants_at_298_K_kJ_mol": {"ωB97M-V": -32.1, "PW6B95-D3(BJ)": -31.6, "PBE0-D3(BJ)": -27.8, "r²SCAN-D4": -32.0, "range": "4.3 kJ/mol, 14% of their mean size", "signs": "agree"}, "entropy_at_298_K_J_mol_K": -166.4, "parting": ["Mo–F 1.90 Å, order 0.78", "H–Si 1.47 Å, order 0.95"], "forming": ["Mo–Si 3.61 Å, order 0.00", "H–F 2.65 Å, order 0.00"], "other_bonds_between_the_two": ["Mo–Cl 2.65 Å, order 0.43"], "charge_on_the_first_reactants_atoms_e": -0.17, "spin_on_them": 0.99}]}], "rates": {"°C": [100, 200, 300, 400], "log10_rate_constant_cm3_per_molecule_and_s": {"ωB97M-V": [-36.2, -31.7, -28.7, -26.6], "PW6B95-D3(BJ)": [-34.3, -30.2, -27.5, -25.5], "PBE0-D3(BJ)": [-33.8, -29.8, -27.2, -25.3], "r²SCAN-D4": [-33.0, -29.2, -26.6, -24.8], "CCSD(T)": [-35.7, -31.3, -28.4, -26.3], "range": [3.2, 2.5, 2.1, 1.8]}, "ωB97M-V_log10_chance_per_collision": [-26.6, -22.2, -19.3, -17.2], "ωB97M-V_limited_at_300_°C_by": "a saddle", "ωB97M-V_tunnelling_factor_at_the_highest_saddle": [2.0, 1.5, 1.3, 1.2]}, "run_times": ["search over shapes, conformers and spins, with the learned potential OrbMol-v2, 4 runs (2 to 9 atoms): 12 to 33 s each on 4 vCPUs (AMD EPYC, Intel Xeon).", "ωB97X-D3(BJ) relaxations and vibrations, and single points in four functionals, in PySCF (6 atoms): 1,001 s on 16 vCPUs (AMD EPYC).", "ωB97X-D3(BJ) relaxations and vibrations, and single points in four functionals, in PySCF, 2 runs (2 to 5 atoms): 10 to 66 s each on 4 vCPUs (AMD EPYC).", "ωB97X-D3(BJ) relaxations and vibrations, and single points in four functionals, in PySCF (9 atoms): 3,847 s on 8 vCPUs (AMD EPYC).", "search for a reaction's path, with the learned potential OrbMol-v2, 2 runs (11 atoms): 216 to 469 s each on 16 vCPUs (AMD EPYC).", "ωB97X-D3(BJ) saddle search and vibrations, and single points in four functionals, in PySCF (11 atoms): 5,232 s on 16 vCPUs (AMD EPYC).", "ωB97X-D3(BJ) relaxation of a complex, its vibrations, and single points in four functionals, in PySCF (11 atoms): 1,662 s on 16 vCPUs (AMD EPYC).", "CCSD(T) in a triple-zeta basis, and MP2 in that and a quadruple-zeta one, in PySCF, 2 runs (9 to 11 atoms): 5,711 to 20,539 s each on 32 vCPUs (AMD EPYC).", "CCSD(T) in a triple-zeta basis, and MP2 in that and a quadruple-zeta one, in PySCF (6 atoms): 2,412 s on 16 vCPUs (AMD EPYC).", "CCSD(T) in a triple-zeta basis, and MP2 in that and a quadruple-zeta one, in PySCF, 2 runs (2 to 5 atoms): 4 to 63 s each on 4 vCPUs (AMD EPYC)."]}